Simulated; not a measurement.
{"formula": "WNi6Au", "space_group": "P4/mmm", "property": "plasma frequency and Fermi velocity", "method": {"name": "r²SCAN", "program": "The DFT code and BoltzTraP2 26.3.1", "known_error": "In our tests on 28 metals, its plasma frequencies missed the measured ones by 13% in the median and were mostly too high, most of all in the magnets Fe and FeSn, at 1.7 and 2.6 times the measured."}, "notes": ["BoltzTraP2 interpolated the bands from 275 irreducible k-points. The sums over the Fermi surface are at 300 K, without spin–orbit coupling. The plasma frequency is Drude's, unscreened. All electrons are taken to have one mean free path λ, which isn't calculated. Correlations that make electrons heavier are left out.", "These are the figures of the magnetic order that is given, and can change much with that order."], "caution": "The crystal's structure or ground state is in some doubt; see the notes after the results.", "structure": {"cell": {"a": 3.624, "c": 7.247}, "sites": [["W", "1a", 0, 0, 0], ["Ni", "1c", 0.5, 0.5, 0], ["Ni", "1d", 0.5, 0.5, 0.5], ["Ni", "4i", 0, 0.5, 0.237], ["Au", "1b", 0, 0, 0.5]], "relaxed_in": "r²SCAN", "starting_structure": "a guess, made by putting other elements into a known structure and scaling its cell"}, "values": {"plasma_frequency_eV": 2.96, "rms_fermi_velocity_1e5_m_per_s": 3.34, "resistivity_times_mean_free_path_1e-16_ohm_m2": 20.2, "lowest_plasma_frequency_eV": 1.65, "highest_plasma_frequency_eV": 3.43, "resistivity_times_mean_free_path_along_best_axis_1e-16_ohm_m2": 15.5, "resistivity_times_mean_free_path_along_worst_axis_1e-16_ohm_m2": 53.2}, "ground_state": {"method": "r²SCAN", "program": "dft", "energy_above_hull_meV_per_atom": 37, "magnetic_order": "antiferromagnetic", "kind_of_order_is_decided_in_this_method": false}, "notes_on_the_results": {"notes": ["The plasma frequency is 3.43 eV in the ab plane and 1.65 along c, with a root mean square of 2.96. On their own k-mesh, these sums have 0.36 states per eV and atom at the Fermi level.", "The resistivity times λ is 15.5 × 10⁻¹⁶ Ω m² in the ab plane and 53.2 along c, with a harmonic mean of 20.2.", "The remaining notes are on the crystal's structure and ground state.", "The magnetic order is undecided, since the lowest states are too close to rank with confidence. DFT often gives a metal weak moments that the real one lacks, so this one's may not be real."]}, "run_times": {"this_property": ["r²SCAN single point with band energies, 7 runs (16 atoms, 490 k-points, spin-polarised): from 28 s (bands at 50 k-points) to 52 s (bands at 160 k-points) on 16 vCPUs (AMD EPYC), summing to 5.0 min.", "BoltzTraP2, band interpolation and Boltzmann transport, 3 runs (16 atoms, 28 bands): from 8 s (50 irreducible k-points) to 9 s (275 irreducible k-points) on 4 vCPUs (AMD EPYC), summing to 25 s.", "Together these used 82 vCPU-minutes."]}}